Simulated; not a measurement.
{"formula": "RaAc2PtO5", "space_group": "P4/mbm", "property": "Bader charges", "method": {"name": "r²SCAN, with Bader's analysis of the density", "program": "our DFT code", "known_error": "In our tests on over 100 crystals, our DFT code's and VASP's mean charges of an element differed by 0.01 e in the median, and by about 0.3 e at most, in perchlorates, where our DFT code's match a calculation with all the electrons."}, "notes": ["Sites are numbered by element in the order of the structure's list, and are given only where an element's atoms differ by 0.05 e or more.", "A Bader charge is not an oxidation state: in a salt it's usually smaller, and in an alloy it also counts how the atoms share the space.", "Our own script averages the atoms' charges, and gives any maximum of the density on a bond between two like atoms of a non-metal or metalloid to those atoms.", "The values leave out spin–orbit coupling.", "The remaining notes are on the crystal's structure and ground state.", "Nearly all the compounds of Ra from which the hull is built are copies of like elements' compounds, so a missing competing phase is likelier than usual.", "In our tests on compounds of Rh, Ir, Pd, Pt or Au with oxygen or a halogen, the gap in r²SCAN was typically 30 to 50% narrower than HSE06's, which may itself be too wide.", "With spin–orbit coupling a gap in r²SCAN is usually too narrow, so it needn't be nearer the real one than the gap without."], "structure": {"cell": {"a": 7.162, "c": 6.03}, "sites": [["Ra", "2a", 0, 0, 0], ["Pt", "2d", 0, 0.5, 0], ["Ac", "4h", 0.1752, 0.6752, 0.5], ["O", "2b", 0, 0, 0.5], ["O", "8k", 0.3617, 0.8617, 0.2434]], "relaxed_in": "r²SCAN", "starting_structure": "a guess, made by putting other elements into another crystal's structure, with its cell estimated from like compounds, by learned potentials and a fit to DFT's volumes"}, "values": {"mean_charges_e": {"Ra": 1.59, "Pt": 0.66, "Ac": 2.21, "O": -1.33}, "charges_of_unlike_sites_e": {"O1": -1.48, "O2": -1.3}, "mean_basin_volumes_Å3": {"Ra": 27.2, "Pt": 19.9, "Ac": 20.1, "O": 13.5}}, "ground_state": {"method": "r²SCAN", "program": "our DFT code", "energy_above_hull_meV_per_atom": 0, "magnetic_order": "none"}, "run_times": {"this_property": ["Our DFT code, r²SCAN single point with Bader charges (18 atoms, 128 k-points): 24 s on 4 vCPUs (AMD EPYC)."]}}